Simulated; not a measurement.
{"property": "local vibrational modes of a defect", "host": "α-quartz SiO₂", "formula": "SiO2", "defect": "C on a site of Si paired with an interstitial Cu", "symbol": "C_Si–Cu_i", "charge": "0", "space_group_of_the_host": "P3_221", "series": ["Local modes of C on a site of Si paired with another defect, in α-quartz SiO₂", "Local modes of C_Si–Cu_i in α-quartz SiO₂, by charge", "Local modes of C_Si–Cu_i(0) across hosts"], "method": "Every value is calculated by DFT, and not measured, in the plane-wave PAW program VASP 6.6.1, and is in the meta-GGA r²SCAN unless it's under another method's name. The cell has 72 sites, on the lattice of r²SCAN in our DFT code, with one mean-value k-point, a cutoff of 500 eV and the PAW files C_GW_new, Cu_GW, O_GW_new and Si. Each run began with a rough one in PBEsol. The form and spin that it starts from were the lowest at this charge in HSE06, in a search of many sites, shapes and spins in our DFT code, on an earlier build, in which this charge is stable for some Fermi levels. That leaves out states whose carrier spreads into the host's bands. Such a search misses a lower form in about 4% of cases. r²SCAN relaxed that start, and moved the light atom (C#1) by ±0.02 Å along three axes. The other force constants began as the perfect supercell's in r²SCAN, with guessed springs for new bonds. Those that a local mode needs were then calculated, by further moves along it, until at least 95% of it lay along calculated moves. That analysis is by our own code. To compare methods, the screened hybrid HSE06 and the GGAs PBEsol and RPBE were each set to relax the defect in that cell, and to move it there along the highest of those modes, up to three (only the highest of a degenerate set), allowing for a small change in their shape. All keep that one lattice. Each method's own would change its values. There is no dispersion term, spin–orbit coupling, temperature or zero-point expansion of the lattice.", "lab_check": "For modes of heavier atoms, r²SCAN passed a check against 45 measured lines in semiconductors, with none in an oxide. It found no mode for one. Its harmonic values of the rest were 2.0% off on average and 9% at worst, and its changes between defects in one host were 8% off, with the right sign in 269 of the 270 that were over 3%. HSE06 was about 2% off, and PBEsol and RPBE 3 to 4% too low. Over both H and heavier atoms, 45 isotope shifts were 4.6% off. Most of the measured lines were read in abstracts, reviews and tables, and no mode in a gap of the host's bands was among them.", "known_error": "In 95 defects in oxides, nitrides and other crystals with wide gaps, a cell of about twice this size changed local modes by 0.5% on average and 2.6% at most, but for one that relaxed otherwise. A 2×2×2 k-mesh changed those of about 120 defects by 0.2% on average and 3% at most. Harder PAW files at 950 eV changed 115 defects' modes by 0.5% on average and 7% at most. Moving every atom changed three defects' by at most 0.2%. A mode near a band's edge can count as local in one cell and not in another, and one can be missed if it's weakly localised, above all in a gap, or if it lies mostly on a displaced neighbour. Under 1,000 cm⁻¹ HSE06's values, which come from its forces, are now and then rough. ", "definitions": "A local mode here lies outside the perfect crystal's phonon bands (over 1% above their top, or in a gap and 2.5% clear of them), and has at least 30% of its kinetic energy on the light atoms and their neighbours. The defect's other atoms may have modes of their own, which are given apart, and only where they were calculated and lie over 2% above the bands. The point group is that of the atoms within about 3 Å of the defect, to 0.05 Å. Modes that it makes degenerate are given as one, at their mean, since the cell's shape and its k-points can split them, and can lower the point group too. Wavenumbers are harmonic unless they're called anharmonic, and are for each element's commonest isotope. Whether a mode shows in infrared absorption or Raman scattering isn't calculated. A light atom's force constants and own wavenumbers are with every other atom held, along its three principal axes, and aren't lines of a spectrum. Its quartiles are those of the wavenumbers among which its kinetic energy along that axis is shared once all atoms move. Inside the host's bands these are rough, since they rest mostly on the perfect crystal's force constants, and are no sharp lines. A small v is a vacancy.", "structure_in_r²SCAN": {"shape": "One Cu lies between the sites, with 2 O at 1.78 to 1.79 Å and 1 C at 1.88 Å. One C lies 0.88 Å from a 4-fold site of Si, with 2 O at 1.28 to 1.29 Å and 1 Cu at 1.88 Å. Those two atoms are 1.88 Å apart.", "point_group": "C1", "atoms_Å": {"C#1": "0.000 0.000 0.000", "O#2": "0.184 0.906 0.893", "O#3": "-0.888 0.322 -0.874", "Cu#4": "0.904 -1.648 0.018", "O#5": "-0.498 -2.667 0.447", "O#6": "2.536 -1.052 -0.385", "Si#7": "-2.125 -0.393 -1.752", "Si#8": "1.409 1.591 1.811"}, "largest_force_left_eV/Å": 0.01}, "electrons_in_r²SCAN": {"net_spin_μB": 1, "moments_in_the_atoms'_spheres_μB": {"C#1": 0.16, "Cu#4": 0.51, "O#5": 0.08, "O#6": 0.08}, "least_gap_within_one_spin_at_the_k_point_eV": 2.32, "energies_of_other_net_spins_above_it_unrelaxed_eV": {"3 μB": 3.77}}, "top_of_the_host's_phonon_bands_in_r²SCAN": "1226 cm⁻¹, from the force constants of a perfect cell of 144 sites. Those lack the long-range field of the longest longitudinal optical waves, which may lie higher, or in a gap. Without that field a gap among the optical bands can also close, and a mode in it then isn't listed.", "local_modes": [{"r²SCAN_wavenumber_cm⁻¹": 1411, "degeneracy": 1, "lies": "15% above the host's phonon bands", "motion": "It mainly stretches O#2–C#1.", "shares_of_its_kinetic_energy": {"C#1": 0.51, "O#2": 0.4}, "moves_for_a_longest_of_1": {"C#1": "-0.19 -0.71 -0.68", "O#2": "0.17 0.55 0.51", "Si#7": "0.04 0.01 0.04"}, "changes_of_bonds_with_those_moves": {"C#1–O#2": 1.77, "C#1–O#3": -0.46, "C#1–Cu#4": -0.53}, "direction_of_C#1's_move": "47° from the c axis", "isotopes_in_r²SCAN": [{"change": "¹³C in place of ¹²C at C#1", "wavenumber_cm⁻¹": 1386, "shift_cm⁻¹": -25.9}, {"change": "¹⁸O in place of ¹⁶O at O#2", "wavenumber_cm⁻¹": 1377, "shift_cm⁻¹": -34.5}], "by_method_cm⁻¹": {"r²SCAN": 1411, "HSE06": 1469, "PBEsol": 1411, "RPBE": 1374}, "methods'_range_as_%_of_their_mean": 6.7}, {"r²SCAN_wavenumber_cm⁻¹": 1403, "degeneracy": 1, "lies": "14% above the host's phonon bands", "motion": "It mainly stretches O#3–C#1.", "shares_of_its_kinetic_energy": {"C#1": 0.47, "O#3": 0.43, "O#2": 0.03}, "moves_for_a_longest_of_1": {"C#1": "0.71 -0.50 0.49", "O#2": "0.05 0.16 0.15", "O#3": "-0.61 0.15 -0.54", "Si#8": "-0.04 -0.02 -0.04"}, "changes_of_bonds_with_those_moves": {"C#1–O#2": 0.13, "C#1–O#3": 1.78, "C#1–Cu#4": -0.8}, "direction_of_C#1's_move": "60° from the c axis", "isotopes_in_r²SCAN": [{"change": "¹³C in place of ¹²C at C#1", "wavenumber_cm⁻¹": 1377, "shift_cm⁻¹": -26.6}, {"change": "¹⁸O in place of ¹⁶O at O#3", "wavenumber_cm⁻¹": 1370, "shift_cm⁻¹": -33.3}], "by_method_cm⁻¹": {"r²SCAN": 1403, "HSE06": 1457, "PBEsol": 1384, "RPBE": 1358}, "methods'_range_as_%_of_their_mean": 7.1}, {"r²SCAN_wavenumber_cm⁻¹": 953, "degeneracy": 1, "lies": "in the gap between the host's phonon bands, from 861 to 1062 cm⁻¹", "shares_of_its_kinetic_energy": {"C#1": 0.32, "O#3": 0.26, "O#2": 0.26, "Si#7": 0.06, "Si#8": 0.06}, "moves_for_a_longest_of_1": {"C#1": "-0.49 0.87 0.01", "O#2": "0.60 0.07 0.49", "O#3": "-0.38 -0.48 -0.49", "Cu#4": "0.02 -0.05 0.00", "Si#7": "0.23 0.10 0.14", "Si#8": "-0.20 -0.13 -0.15"}, "changes_of_bonds_with_those_moves": {"C#1–Cu#4": 1.05}, "direction_of_C#1's_move": "89° from the c axis", "isotopes_in_r²SCAN": [{"change": "¹³C in place of ¹²C at C#1", "wavenumber_cm⁻¹": 940, "shift_cm⁻¹": -12.6}], "by_method_cm⁻¹": {"r²SCAN": 953, "HSE06": 964, "PBEsol": 926, "RPBE": 913}, "methods'_range_as_%_of_their_mean": 5.4}], "light_atoms_in_r²SCAN": [{"atom": "C#1", "neighbours_Å": {"O#2": 1.285, "O#3": 1.287, "Cu#4": 1.879}, "principal_axes": [{"axis": "0.53 0.32 0.79", "force_constant_eV/Å²": 56.8, "own_wavenumber_cm⁻¹": 1134, "quartiles_cm⁻¹": [540, 1400, 1410]}, {"axis": "0.51 -0.86 0.01", "force_constant_eV/Å²": 52.8, "own_wavenumber_cm⁻¹": 1093, "quartiles_cm⁻¹": [950, 950, 1400]}, {"axis": "-0.68 -0.39 0.62", "force_constant_eV/Å²": 5.7, "own_wavenumber_cm⁻¹": 359, "quartiles_cm⁻¹": [310, 390, 400]}]}], "bonds_by_method_Å": {"mean from C#1 to O#2 and O#3": {"r²SCAN": 1.286, "HSE06": 1.279, "PBEsol": 1.289, "RPBE": 1.296}}, "host_crystal": {"primitive_cell_Å": ["4.9192 0.0000 0.0000", "-2.4596 4.2602 0.0000", "0.0000 0.0000 5.4160"], "supercell_matrices": {"72 sites": [[-1, -2, -1], [1, 2, -1], [2, 0, -1]]}}, "run_times": ["r²SCAN relaxation, force constants and local modes, in VASP, in the small cell (73 atoms): 4,563 s on 16 vCPUs (AMD EPYC).", "HSE06 relaxation and displacements, in VASP, in the small cell (73 atoms): 12,325 s on 32 vCPUs (AMD EPYC).", "PBEsol relaxation and displacements, in VASP, in the small cell (73 atoms): 1,601 s on 16 vCPUs (AMD EPYC).", "RPBE relaxation and displacements, in VASP, in the small cell (73 atoms): 1,375 s on 16 vCPUs (AMD EPYC).", "r²SCAN single point at another spin, in VASP, in the small cell (73 atoms): 150 s on 16 vCPUs (AMD EPYC)."]}